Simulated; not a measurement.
{"formula": "ZnV2Se4", "space_group": "I4_1/amd", "property": "magnetic ground state among collinear orders", "method": {"name": "r²SCAN", "program": "dft", "known_error": "On metals of V to Ni other than oxides and halides in our tests, it told rightly whether a magnet has a net moment or is an antiferromagnet in 82 of 96, made strong magnets' net moments 14% too large on average, and gave moments to 13 of 22 that have no magnetic order. Its competing phases and elements may have used any of our builds. Put on one zero, their energies agreed within 0.13 meV per atom in nine of ten, but about one magnetic run in fifty ended in another state."}, "notes": ["The moments are spins alone, and a site's is that within a sphere whose radius is about 0.4 of its atom's shortest bond.", "The polarisation is averaged over about 0.1 eV.", "Without a U, r²SCAN can turn an insulating sulfide or selenide with moments into a metal, as r²SCAN did GaV₄S₈ in our tests, though most such metals had no gap in HSE06 either.", "r²SCAN can give a metal moments that are too large, or that the real one lacks, and can choose the wrong order."], "caution": "Some of these results are doubtful; see the notes after them.", "structure": {"origin_choice": 2, "cell": {"a": 7.349, "c": 10.952}, "sites": [["Zn", "4a", 0, 0.75, 0.125], ["V", "8d", 0, 0, 0.5], ["Se", "16h", 0, 0.0082, 0.2643]], "relaxed_in": "r²SCAN", "starting_structure": "a guess, made by putting other elements into another crystal's structure, and relaxing or resizing it with learned potentials"}, "values": {"magnetic_order": "ferromagnetic", "kind_of_order_is_decided_in_this_method": true, "net_moment_μB_per_formula_unit": 4.0, "magnetisation_T": 0.32, "site_moments_μB": {"V": 1.92, "Se": -0.09}, "spin_polarisation_at_fermi_level_percent": 100, "whole_band_gap_of_the_insulating_spin_eV": 0.78, "list_of_orders_from_another_structure_or_filling": [{"order": "parallel spins", "energy_meV_per_magnetic_atom": 0}, {"order": "spins opposed in none of the V–V pairs at 3.67 Å, half at 3.77 Å and all at 6.59 Å", "energy_meV_per_magnetic_atom": 30}, {"order": "spins opposed in all of the V–V pairs at 3.67 Å, half at 3.77 Å and none at 6.59 Å", "energy_meV_per_magnetic_atom": 37}, {"order": "spins opposed in all of the V–V pairs at 3.67 Å, half at 3.77 Å and all at 6.59 Å", "energy_meV_per_magnetic_atom": 39}]}, "ground_state": {"method": "r²SCAN", "program": "dft", "energy_above_hull_meV_per_atom": 45}, "notes_on_the_results": {"notes": ["By their coarse meshes of k-points, the list's energies can be several meV off.", "The runs in the list of orders had another structure, spin state or filling of the orbitals than the ground state, so their energies don't measure the coupling of its spins.", "The crystal's relaxation began in space group Fd-3m with 14 atoms in the primitive cell, and didn't keep that symmetry.", "This is the lowest state found from 20 collinear starts. The list's distances and energies, per V, are from rougher runs with fewer k-points, on one structure close to the final one. With the two compared states relaxed and with the full k-points, the best other state lies 27 meV per V higher. The list leaves out further states, from +40 up.", "The starting structure's symmetry leaves electrons in a partly filled degenerate level, so strains that split it were tried too, and led to this state.", "Parallel spins gain 48 meV per V on leaving the crystal's symmetry, under which the electrons share a degenerate level's orbitals equally. That comes from filling some of those orbitals rather than others, together with the distortion, and mostly from the filling if the atoms hardly move.", "It is a half-metal, with its gap in the minority spin."]}}